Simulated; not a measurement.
{"formula": "Zr3Cu6Ga5", "space_group": "Immm", "property": "orbital make-up of the electronic states", "method": {"name": "r²SCAN, with Löwdin's projections of the states", "program": "our DFT code", "known_error": "In our tests on 61 crystals, our DFT code and VASP agreed within 0.05 eV on a centre and 1 point on a share nine times in ten, but another choice of orbitals often changes a share by 10 to 60% of itself, and typically moves a centre by 0.1 eV, or by 0.3 for an early metal's d and 0.7 for a metal's p."}, "notes": ["Our DFT code projects the states on free atoms' orbitals, made orthogonal by Löwdin's method, and our own script averages over energy, so counts and shares are approximate.", "A shell's centre is the mean energy of the middle 80% of its filled states, over all its element's atoms, and its marks are the means around their 10% and 90% points. Its count includes its share of the bonds, so a formally empty shell has one too.", "Energies are from the Fermi level, and states are counted down to −12 eV, or −17 for Zr 4d, Ga 4s and Ga 4p. A shell may have gaps between its marks, so its centre is a mean and needn't be a level. Weight in a distant band can pull a mark far out, and the centre too.", "Densities of states are of both spins, and are converged to about 5%, except beside narrow peaks and in dips. Those at the Fermi level are averaged over about 0.1 eV, so beside a steep edge they take in its tail.", "The rest of the states lies in shells that aren't named, such as most elements' outer s, or in no orbital, as between the atoms. Most metals' empty p shells aren't projected on, so their neighbours' counts and shares take in part of that weight."], "structure": {"cell": {"a": 4.048, "b": 8.731, "c": 11.89}, "sites": [["Zr", "2a", 0, 0, 0], ["Zr", "4i", 0, 0, 0.3005], ["Cu", "4h", 0, 0.1825, 0.5], ["Cu", "8l", 0, 0.2806, 0.1356], ["Ga", "2d", 0.5, 0, 0.5], ["Ga", "8l", 0, 0.3594, 0.3409]], "relaxed_in": "r²SCAN", "starting_structure": "a guess, made by putting other elements into another crystal's structure, and relaxing or resizing it with learned potentials"}, "values": {"filled_shells": {"Zr 4d": {"electrons_per_atom": 3.1, "centre_eV": -2.14, "lower_mark_eV": -6.1, "upper_mark_eV": -0.3}, "Cu 3d": {"electrons_per_atom": 9.7, "centre_eV": -3.43, "lower_mark_eV": -4.4, "upper_mark_eV": -2.4}, "Ga 4s": {"electrons_per_atom": 1.2, "centre_eV": -7.15, "lower_mark_eV": -9.3, "upper_mark_eV": -2.3}, "Ga 4p": {"electrons_per_atom": 2.7, "centre_eV": -3.09, "lower_mark_eV": -6.7, "upper_mark_eV": -0.6}}, "states_at_the_fermi_level_per_eV_per_atom": 0.37, "mean_states_per_eV_per_atom_in_ranges_from_the_fermi_level": {"−1.5 to 0 eV": 0.56, "−0.3 to 0 eV": 0.45, "0 to 0.3 eV": 0.34, "0 to 1.5 eV": 0.36}, "shares_at_the_fermi_level_percent": {"Zr 4d": 48, "Ga 4p": 28, "Cu 3d": 14, "Ga 4s": 3, "the rest": 8}, "states_at_the_fermi_level_per_eV_per_atom_of_its_element": {"Zr 4d": 0.83, "Cu 3d": 0.12, "Ga 4s": 0.028, "Ga 4p": 0.29}}, "ground_state": {"method": "r²SCAN", "program": "our DFT code", "energy_above_hull_meV_per_atom": 8, "magnetic_order": "none"}, "notes_on_the_results": {"notes": ["Within 1.5 eV of the Fermi level the density of states, per eV and atom and averaged over about 0.1 eV, is highest (0.65) at the lower end of that range. Within 1.5 eV of the Fermi level it is lowest (0.29) at +1.00 eV."]}, "run_times": {"this_property": ["Our DFT code, r²SCAN single point with density of states (14 atoms, 10×10×10 k-mesh, 18×18×18 k-mesh for the density of states): 3.6 min on 16 vCPUs (Intel Xeon)."]}}